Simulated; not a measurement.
{"formula": "FrCmSe2", "space_group": "R-3m", "property": "magnetic ground state among collinear orders", "method": {"name": "r²SCAN+rVV10", "program": "dft", "known_error": "On compounds of Ce, Yb and the actinides in our tests, it told rightly whether a magnet has a net moment or is an antiferromagnet in 29 of 41, and gave moments to 30 of 43 that have no magnetic order."}, "notes": ["The moments are spins alone, and a site's is that within a sphere whose radius is about 0.4 of its atom's shortest bond.", "The values with spin–orbit coupling rest on a further run, with no atom moved and the spins started along c. All the others leave it out.", "Nearly all the compounds of Cm and Fr from which the hull is built are copies of like elements' compounds, so a missing competing phase is likelier than usual.", "The gap in r²SCAN+rVV10 is typically 20 to 30% too narrow, by our tests.", "With spin–orbit coupling a gap in r²SCAN+rVV10 is usually too narrow, so it needn't be nearer the real one than the gap without.", "The nearest spins form triangles, whose three spins can't all be opposed. So a non-collinear order, which this search leaves out, may be lower."], "caution": "Some of these results are doubtful; see the notes after them.", "structure": {"cell": {"a": 4.308, "c": 25.478}, "sites": [["Fr", "3a", 0, 0, 0], ["Cm", "3b", 0, 0, 0.5], ["Se", "6c", 0, 0, 0.2285]], "relaxed_in": "r²SCAN+rVV10", "starting_structure": "a guess, made by putting other elements into another crystal's structure, with its cell estimated from like compounds, by learned potentials and a fit to DFT's volumes"}, "values": {"magnetic_order": "antiferromagnetic", "kind_of_order_is_decided_in_this_method": true, "net_moment_μB_per_formula_unit": 0.0, "site_moments_μB": {"Cm": [6.77, -6.77]}, "with_spin_orbit": {"sizes_of_spin_moments_μB": {"Cm": 6.6}}, "without_it_on_the_same_k_points": {"sizes_of_spin_moments_μB": {"Cm": 6.77}}, "list_of_orders": [{"order": "the ground state's order (spins opposed in 2/3 of the Cm–Cm pairs at 4.31 Å, 2/3 at 7.46 Å and 1/3 at 8.85 Å)", "energy_meV_per_magnetic_atom": -6.9}, {"order": "spins opposed in 2/3 of the Cm–Cm pairs at 4.31 Å, 1/3 at 7.46 Å and 1/3 at 8.85 Å", "energy_meV_per_magnetic_atom": -6.9}, {"order": "spins opposed in 2/3 of the Cm–Cm pairs at 4.31 Å, 2/3 at 7.46 Å and 2/3 at 8.85 Å", "energy_meV_per_magnetic_atom": -6.8}, {"order": "spins opposed in none of the Cm–Cm pairs at 4.31 Å, none at 7.46 Å and all at 8.85 Å", "energy_meV_per_magnetic_atom": -0.2}, {"order": "parallel spins", "energy_meV_per_magnetic_atom": 0}]}, "ground_state": {"method": "r²SCAN+rVV10", "program": "dft", "energy_above_hull_meV_per_atom": 0}, "notes_on_the_results": {"notes": ["By their coarse meshes of k-points, the list's energies can be several meV off.", "Spins are opposed in 2/3 of the Cm–Cm pairs at 4.31 Å. The spins form alternating (101) layers, 3.7 Å apart.", "This is the lowest state found from five collinear starts. The list's distances and energies, per Cm, are from rougher runs with fewer k-points, on the structure relaxed from parallel spins. With the full k-points, and relaxed only where that promised a gain, this state lies 6.7 meV per Cm below parallel spins. Relaxing this order promised next to no gain, so its structure is the one to which the parallel start relaxed."]}}